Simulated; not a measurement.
{"material": "I4/mcm TlInTe₂(100) on P-3m1 Ge₂Sb₂Te₅(0001)", "family": "junctions of semiconductors and insulators", "design": {"substrate": "Ge2Sb2Te5", "film": "TlInTe2", "fit": 1}, "method": "One abrupt interface between two stoichiometric slabs in vacuum, at 0 K, with the film strained to the substrate. Indices are on the axes of each space group's standard setting. Each crystal was relaxed beforehand in r²SCAN+rVV10 in VASP. The learned potential PET-MAD ranked its faces and endings, and with D3 chose the arrangement, and but for magnetic metals and some other magnets set the film's thinning and inner displacements and each slab's far face, which DFT holds as they are. r²SCAN+rVV10 in our DFT code (PAW, 480 eV, dipole correction) relaxed up to 6 Å on each side of the interface, and the same atoms of each slab alone, for up to three pairs of endings. The values are those of the pair with the highest work of separation less the cost of its two cuts, which is the potential's less what the bare slabs gain in DFT. Band edges are those of the unstrained bulk crystals in HSE06, plus any spin–orbit shift from r²SCAN in VASP, lined up by the atoms' potentials in each slab's middle, and followed to the interface along any field there.", "check_against_measurements": {"summary": "The valence offsets were compared with published measurements on 103 pairs, whatever face was measured, and the conduction offsets on 40, many of them derived from measured gaps. They were 0.91 and 0.93 eV off (root mean square). Half of the valence offsets were within 0.38 eV, but 19 missed by over 1 eV, and the worst by 3.9 eV. Sorted afterwards, those with a face that is said to be made neutral by a partly filled plane, or with a warning of a field, did no better than predicting no change, and those with a gap of over 6 eV were about 1.2 eV off. The work and the dipole are unchecked. About a fifth of the library was added after this comparison: most of its magnets, ordered alloys and semimetals, every crystal of over 24 atoms, and those with Pr, Nd or a noble gas.", "properties": {"valence offset": {"bar": "missed, with a mean error in a change of 0.92 eV, against a bar of 0.35 and 1.76 for predicting no change", "least_change_taken_as_resolved": "0.95 eV"}, "conduction offset": {"bar": "missed, with a mean error in a change of 0.70 eV, against a bar of 0.35 and 1.42 for predicting no change", "least_change_taken_as_resolved": "0.95 eV"}}}, "warnings": ["Spin–orbit coupling may close or invert Ge₂Sb₂Te₅'s gap, which these edges don't allow for, so they may be out by a few tenths of an eV.", "Spin–orbit coupling may close or invert TlInTe₂'s gap, which these edges don't allow for, so they may be out by a few tenths of an eV.", "Ge₂Sb₂Te₅ is a small ordered cell, which stands for a crystal whose mixed atoms are usually disordered. Its gap and band edges may differ from a random one's by a few tenths of an eV.", "Nothing tests how far the two crystals would react in time, or whether this interface could be grown. Other faces, endings or oxygen contents can give very different values."], "caution": "Some of these results are doubtful; see the notes after them.", "substrate": {"formula": "Ge2Sb2Te5", "space_group": "P-3m1", "lattice_lengths_A": [4.243, 4.243, 17.33], "face": "(0001)", "cells_in_the_ending": 1, "outer_planes_before_relaxing": "Te, Sb at 1.7 Å", "on_the_relaxed_bare_face": "each element's outermost atom lies at a depth of 0.0 Å for Te, 1.7 Å for Sb and 5.4 Å for Ge", "hse06_gap_eV": 0.33, "r2scan_rvv10_gap_without_spin_orbit_coupling_eV": 0.37, "spin_orbit_coupling_included": true, "bare_ionisation_energy_eV": 4.69, "bare_electron_affinity_eV": 4.36}, "film": {"formula": "TlInTe2", "space_group": "I4/mcm", "lattice_lengths_A": [8.534, 8.534, 7.23], "face": "(100)", "cells_in_the_ending": 1, "outer_planes_before_relaxing": "Te₂, Tl₂In₂ at 1.5 Å", "on_the_relaxed_bare_face": "each element's outermost atom lies at a depth of 0.0 Å for Te, 1.4 Å for In and 1.7 Å for Tl", "note": "The lattice lengths are the unstrained crystal's, and the bare levels the strained film's.", "hse06_gap_eV": 0.91, "r2scan_rvv10_gap_without_spin_orbit_coupling_eV": 0.71, "spin_orbit_coupling_included": true, "bare_ionisation_energy_eV": 5.49, "bare_electron_affinity_eV": 4.57}, "fit": "1 cell of TlInTe₂(100) on 4 of Ge₂Sb₂Te₅(0001), with [001] along [1-100], in 62.4 Å² and 120 atoms; the film is strained by +1.7% and −0.6% in the plane and −0.1% along its normal", "values": {"valence_offset_eV": -0.79, "conduction_offset_eV": -0.21, "work_of_separation_J_per_m2": 0.24, "shortest_distance_across_A": 3.69, "interface_dipole_eV": 0.0, "alignment": "staggered (type II), with the lower conduction edge in TlInTe₂ and the higher valence edge in Ge₂Sb₂Te₅"}, "standard_errors": {"valence_offset_eV": 0.2, "conduction_offset_eV": 0.2, "interface_dipole_eV": 0.2}, "definitions": {"valence_offset_eV": "The film's valence edge less the substrate's.", "conduction_offset_eV": "The film's conduction edge less the substrate's.", "work_of_separation_J_per_m2": "The energy to part the interface into two relaxed slabs, with the film still strained.", "shortest_distance_across_A": "The shortest distance between an atom of the substrate and one of the film.", "interface_dipole_eV": "How far joining raises the film's levels against the substrate's, from where a common vacuum level puts them.", "standard_errors": "Rough allowances for tied endings, a field in a slab, charge in r²SCAN's bands or a semimetal's gap on the k-mesh. They aren't statistical, and leave out the method's own error."}, "search": ["the learned potential PET-MAD, with D3's dispersion, relaxed 32 placings, and has a work of separation of 0.24 J/m² for this one", "Ge₂Sb₂Te₅ ends, before relaxing and in one cell of its face, in Te, Sb at 1.7 Å", "TlInTe₂ ends, before relaxing and in one cell of its face, in Te₂, Tl₂In₂ at 1.5 Å"], "other_endings": [], "bonding": "shortest distance across 3.69 Å (Te–Te, the film's atom first); contacts within 1.17 times their covalent radii and 0.7 Å of both atoms' shortest: none", "structure": {"cell_A": [[0.0, 7.35, 0.0], [-8.487, 0.0, 0.0], [0.0, 0.0, 72.0]], "symbols": "Te Sb Te Ge Te Ge Te Sb Te Te Sb Te Ge Te Ge Te Sb Te Te Sb Te Ge Te Ge Te Sb Te Te Sb Te Ge Te Ge Te Sb Te Te Sb Te Ge Te Ge Te Sb Te Te Sb Te Ge Te Ge Te Sb Te Te Sb Te Ge Te Ge Te Sb Te Te Sb Te Ge Te Ge Te Sb Te Te Te Tl Tl In In Te Te Te Te Tl Tl In In Te Te Te Te Tl Tl In In Te Te Te Te Tl Tl In In Te Te Te Te Tl Tl In In Te Te Te Te Tl Tl In In Te Te", "substrate_atoms": 72, "positions_from_the_learned_potential_A": [[-2.12, 1.23, 6.53], [-4.24, 0.0, 8.24], [-4.24, 2.45, 10.25], [-2.12, 1.22, 11.91], [-4.24, -0.0, 13.63], [-4.24, 2.45, 15.35], [-2.12, 1.22, 17.01], [-4.24, -0.0, 19.04], [-4.24, 2.45, 20.74], [-2.12, 1.22, 23.85], [-4.24, -0.0, 25.55], [-4.24, 2.45, 27.58], [-2.12, 1.22, 29.24], [-4.24, -0.0, 30.96], [-4.24, 2.45, 32.68], [-2.15, 1.21, 34.31], [-4.25, 0.02, 36.35], [-4.26, 2.41, 38.06], [-4.24, 4.9, 6.53], [-6.36, 3.68, 8.24], [-6.36, 6.13, 10.25], [-4.24, 4.9, 11.91], [-6.36, 3.67, 13.63], [-6.36, 6.12, 15.35], [-4.24, 4.9, 17.01], [-6.36, 3.67, 19.04], [-6.36, 6.12, 20.74], [-4.24, 4.9, 23.85], [-6.36, 3.67, 25.55], [-6.36, 6.12, 27.58], [-4.24, 4.9, 29.24], [-6.36, 3.67, 30.96], [-6.36, 6.12, 32.68], [-4.22, 4.89, 34.31], [-6.36, 3.67, 36.37], [-6.42, 6.18, 38.07], [-6.36, 1.23, 6.53], [-8.48, 0.0, 8.24], [-8.48, 2.45, 10.25], [-6.36, 1.22, 11.91], [0.0, 0.0, 13.63], [0.0, 2.45, 15.35], [-6.36, 1.22, 17.01], [0.0, 0.0, 19.04], [0.0, 2.45, 20.74], [-6.36, 1.22, 23.85], [0.0, 0.0, 25.55], [0.0, 2.45, 27.58], [-6.36, 1.22, 29.24], [0.0, 0.0, 30.96], [0.0, 2.45, 32.68], [-6.36, 1.24, 34.35], [-0.02, 7.34, 36.37], [-8.45, 2.49, 38.07], [-8.48, 4.9, 6.53], [-2.12, 3.68, 8.24], [-2.12, 6.13, 10.25], [0.0, 4.9, 11.91], [-2.12, 3.67, 13.63], [-2.12, 6.12, 15.35], [0.0, 4.9, 17.01], [-2.12, 3.67, 19.04], [-2.12, 6.12, 20.74], [0.0, 4.9, 23.85], [-2.12, 3.67, 25.55], [-2.12, 6.12, 27.58], [0.0, 4.9, 29.24], [-2.12, 3.67, 30.96], [-2.12, 6.12, 32.68], [-0.01, 4.91, 34.35], [-2.13, 3.69, 36.35], [-2.13, 6.08, 38.06], [-0.53, 4.7, 65.47], [-5.93, 1.02, 65.47], [-3.23, 2.86, 63.76], [-3.22, 6.54, 63.76], [-7.48, 2.86, 64.01], [-7.47, 6.53, 64.01], [-5.96, 4.69, 62.43], [-0.48, 1.02, 62.43], [-4.74, 1.01, 61.13], [-1.7, 4.7, 61.13], [-7.47, 6.53, 59.6], [-7.46, 2.86, 59.6], [-3.23, 6.53, 59.58], [-3.22, 2.85, 59.62], [-1.71, 1.03, 58.07], [-4.74, 4.67, 58.07], [-0.49, 4.68, 56.87], [-5.95, 1.03, 56.87], [-3.23, 2.86, 55.34], [-3.22, 6.53, 55.34], [-7.47, 2.85, 55.32], [-7.46, 6.53, 55.36], [-5.95, 4.7, 53.81], [-0.49, 1.0, 53.81], [-4.73, 1.0, 52.61], [-1.71, 4.71, 52.61], [-7.47, 6.53, 51.08], [-7.46, 2.86, 51.08], [-3.23, 6.53, 51.06], [-3.22, 2.85, 51.1], [-1.71, 1.03, 49.55], [-4.74, 4.67, 49.55], [-0.49, 4.68, 48.35], [-5.95, 1.03, 48.35], [-3.23, 2.86, 46.82], [-3.22, 6.53, 46.82], [-7.47, 2.85, 46.8], [-7.46, 6.53, 46.83], [-5.95, 4.7, 45.26], [-0.49, 1.0, 45.26], [-4.76, 1.02, 44.01], [-1.69, 4.7, 44.0], [-7.46, 6.51, 42.58], [-7.48, 2.84, 42.59], [-3.25, 6.52, 42.47], [-3.21, 2.85, 42.49], [-1.7, 1.0, 41.0], [-4.76, 4.66, 41.0]], "relaxed_positions_A": [[-2.12, 1.23, 6.53], [-4.24, 0.0, 8.24], [-4.24, 2.45, 10.25], [-2.12, 1.22, 11.91], [-4.24, 0.0, 13.63], [-4.24, 2.45, 15.35], [-2.12, 1.22, 17.01], [-4.24, 0.0, 19.04], [-4.24, 2.45, 20.74], [-2.12, 1.22, 23.85], [-4.24, 0.0, 25.55], [-4.24, 2.45, 27.58], [-2.12, 1.22, 29.24], [-4.24, 0.0, 30.96], [-4.24, 2.45, 32.68], [-2.14, 1.22, 34.34], [-4.25, 0.04, 36.36], [-4.25, 2.42, 38.08], [-4.24, 4.9, 6.53], [-6.36, 3.68, 8.24], [-6.36, 6.13, 10.25], [-4.24, 4.9, 11.91], [-6.36, 3.67, 13.63], [-6.36, 6.12, 15.35], [-4.24, 4.9, 17.01], [-6.36, 3.67, 19.04], [-6.36, 6.12, 20.74], [-4.24, 4.9, 23.85], [-6.36, 3.67, 25.55], [-6.36, 6.12, 27.58], [-4.24, 4.9, 29.24], [-6.36, 3.67, 30.96], [-6.36, 6.12, 32.68], [-4.23, 4.89, 34.35], [-6.36, 3.68, 36.39], [-6.41, 6.18, 38.09], [-6.36, 1.23, 6.53], [-8.48, 0.0, 8.24], [-8.48, 2.45, 10.25], [-6.36, 1.22, 11.91], [0.0, 0.0, 13.63], [0.0, 2.45, 15.35], [-6.36, 1.22, 17.01], [0.0, 0.0, 19.04], [0.0, 2.45, 20.74], [-6.36, 1.22, 23.85], [0.0, 0.0, 25.55], [0.0, 2.45, 27.58], [-6.36, 1.22, 29.24], [0.0, 0.0, 30.96], [0.0, 2.45, 32.68], [-6.37, 1.23, 34.38], [-0.01, 7.36, 36.39], [-8.45, 2.5, 38.09], [-8.48, 4.9, 6.53], [-2.12, 3.68, 8.24], [-2.12, 6.13, 10.25], [0.0, 4.9, 11.91], [-2.12, 3.67, 13.63], [-2.12, 6.12, 15.35], [0.0, 4.9, 17.01], [-2.12, 3.67, 19.04], [-2.12, 6.12, 20.74], [0.0, 4.9, 23.85], [-2.12, 3.67, 25.55], [-2.12, 6.12, 27.58], [0.0, 4.9, 29.24], [-2.12, 3.67, 30.96], [-2.12, 6.12, 32.68], [-0.0, 4.91, 34.38], [-2.12, 3.71, 36.36], [-2.13, 6.1, 38.08], [-0.53, 4.7, 65.38], [-5.93, 1.03, 65.38], [-3.23, 2.87, 63.67], [-3.22, 6.55, 63.67], [-7.48, 2.87, 63.93], [-7.47, 6.54, 63.93], [-5.96, 4.7, 62.35], [-0.48, 1.03, 62.34], [-4.74, 1.02, 61.04], [-1.7, 4.71, 61.04], [-7.47, 6.54, 59.52], [-7.46, 2.86, 59.52], [-3.22, 6.54, 59.5], [-3.22, 2.86, 59.53], [-1.71, 1.04, 57.98], [-4.74, 4.68, 57.98], [-0.49, 4.68, 56.79], [-5.95, 1.04, 56.79], [-3.23, 2.86, 55.26], [-3.22, 6.54, 55.26], [-7.47, 2.86, 55.24], [-7.46, 6.54, 55.27], [-5.95, 4.71, 53.72], [-0.49, 1.01, 53.72], [-4.73, 1.01, 52.53], [-1.71, 4.72, 52.52], [-7.47, 6.54, 51.0], [-7.46, 2.86, 50.99], [-3.22, 6.54, 50.98], [-3.22, 2.86, 51.01], [-1.71, 1.04, 49.46], [-4.74, 4.68, 49.46], [-0.49, 4.68, 48.27], [-5.95, 1.04, 48.26], [-3.23, 2.86, 46.73], [-3.22, 6.54, 46.73], [-7.47, 2.86, 46.72], [-7.46, 6.54, 46.75], [-5.95, 4.71, 45.18], [-0.49, 1.01, 45.18], [-4.78, 1.03, 44.02], [-1.66, 4.7, 44.02], [-7.45, 6.51, 42.61], [-7.48, 2.84, 42.61], [-3.23, 6.54, 42.48], [-3.21, 2.86, 42.48], [-1.67, 1.02, 41.03], [-4.77, 4.69, 41.03]], "largest_force_eV_per_A": 0.04}, "notes_on_the_results": {"warnings": ["In r²SCAN's narrower gaps the two crystals' bands overlap, so charge that passes between them may make the offsets too small."]}, "run_times": ["structure search with the learned potential PET-MAD and D3 (120 atoms): 112 s on 16 vCPUs (Intel Xeon).", "r²SCAN+rVV10 potentials and edges of a bulk crystal in our DFT code, 2 runs (8 to 9 atoms): 8 to 9 s each on 16 vCPUs (AMD EPYC, Intel Xeon).", "HSE06 band edges of a bulk crystal in our DFT code, 2 runs (8 to 9 atoms): 12 to 17 s each on 16 vCPUs (AMD EPYC).", "r²SCAN+rVV10 relaxation of a slab in our DFT code, 3 runs (48 to 120 atoms): 38 to 530 s each on 16 vCPUs (AMD EPYC, Intel Xeon).", "r²SCAN+rVV10 single point of a slab in our DFT code, 3 runs (48 to 120 atoms): 66 to 670 s each on 16 vCPUs (Intel Xeon)."]}